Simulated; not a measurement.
{"material": "I4₁/a ZrGeO₄(001) on Pca2₁ ZrO₂(100)", "family": "junctions of semiconductors and insulators", "design": {"substrate": "ZrO2 Pca2_1", "film": "ZrGeO4", "fit": 1}, "method": "One abrupt interface between two stoichiometric slabs in vacuum, at 0 K, with the film strained to the substrate. Indices are on the axes of each space group's standard setting. Each crystal was relaxed beforehand in r²SCAN+rVV10 in VASP. The learned potential PET-MAD ranked its faces and endings, and with D3 chose the arrangement, and but for magnetic metals and some other magnets set the film's thinning and inner displacements and each slab's far face, which DFT holds as they are. r²SCAN+rVV10 in our DFT code (PAW, 480 eV, dipole correction) relaxed up to 6 Å on each side of the interface, and the same atoms of each slab alone, for up to three pairs of endings. The values are those of the pair with the highest work of separation less the cost of its two cuts, which is the potential's less what the bare slabs gain in DFT. Band edges are those of the unstrained bulk crystals in HSE06, plus any spin–orbit shift from r²SCAN in VASP, lined up by the atoms' potentials in each slab's middle, and followed to the interface along any field there.", "check_against_measurements": {"summary": "The valence offsets were compared with published measurements on 103 pairs, whatever face was measured, and the conduction offsets on 40, many of them derived from measured gaps. They were 0.91 and 0.93 eV off (root mean square). Half of the valence offsets were within 0.38 eV, but 19 missed by over 1 eV, and the worst by 3.9 eV. Sorted afterwards, those with a face that is said to be made neutral by a partly filled plane, or with a warning of a field, did no better than predicting no change, and those with a gap of over 6 eV were about 1.2 eV off. The work and the dipole are unchecked. About a fifth of the library was added after this comparison: most of its magnets, ordered alloys and semimetals, every crystal of over 24 atoms, and those with Pr, Nd or a noble gas.", "properties": {"valence offset": {"bar": "missed, with a mean error in a change of 0.92 eV, against a bar of 0.35 and 1.76 for predicting no change", "least_change_taken_as_resolved": "0.95 eV"}, "conduction offset": {"bar": "missed, with a mean error in a change of 0.70 eV, against a bar of 0.35 and 1.42 for predicting no change", "least_change_taken_as_resolved": "0.95 eV"}}}, "known_limit": "Our DFT code often warns that a k-mesh, which is shifted off Γ, lacks the crystal's symmetry. For 107 bulk crystals with that warning, the HSE06 gaps were within 0.1 eV of VASP's. Its effect on the slabs is untested.", "warnings": ["Nothing tests how far the two crystals would react in time, or whether this interface could be grown. Other faces, endings or oxygen contents can give very different values."], "caution": "Some of these results are doubtful; see the notes after them.", "substrate": {"formula": "ZrO2", "space_group": "Pca2_1", "lattice_lengths_A": [5.272, 5.064, 5.085], "face": "(100)", "cells_in_the_ending": 1, "outer_planes_before_relaxing": "O, O at 0.5 Å, Zr at 1.1 Å, Zr at 1.4 Å (the cut goes through a plane of O₂, and leaves it partly filled, with O)", "on_the_relaxed_bare_face": "each element's outermost atom lies at a depth of 0.0 Å for O and 0.9 Å for Zr", "hse06_gap_eV": 5.5, "r2scan_rvv10_gap_without_spin_orbit_coupling_eV": 4.39, "spin_orbit_coupling_included": true, "bare_ionisation_energy_eV": 8.53, "bare_electron_affinity_eV": 3.03}, "film": {"formula": "ZrGeO4", "space_group": "I4_1/a", "lattice_lengths_A": [4.869, 4.869, 10.553], "face": "(001)", "cells_in_the_ending": 1, "outer_planes_before_relaxing": "O₂, ZrGe at 0.9 Å, O₂ at 1.7 Å, O₂ at 2.6 Å", "on_the_relaxed_bare_face": "each element's outermost atom lies at a depth of 0.0 Å for O, 0.7 Å for Ge and 0.9 Å for Zr", "note": "The lattice lengths are the unstrained crystal's, and the bare levels the strained film's.", "hse06_gap_eV": 5.82, "r2scan_rvv10_gap_without_spin_orbit_coupling_eV": 4.63, "spin_orbit_coupling_included": true, "bare_ionisation_energy_eV": 8.81, "bare_electron_affinity_eV": 2.99}, "fit": "1 cell of ZrGeO₄(001) on 1 of ZrO₂(100), with [010] along [010], in 25.8 Å² and 84 atoms; the film is strained by +4.5% and +4.0% in the plane and −3.2% along its normal", "values": {"valence_offset_eV": -0.38, "conduction_offset_eV": -0.06, "work_of_separation_J_per_m2": 3.26, "shortest_distance_across_A": 2.12, "interface_dipole_eV": -0.1, "alignment": "between types I and II, as the two conduction edges are nearly level"}, "standard_errors": {}, "definitions": {"valence_offset_eV": "The film's valence edge less the substrate's.", "conduction_offset_eV": "The film's conduction edge less the substrate's.", "work_of_separation_J_per_m2": "The energy to part the interface into two relaxed slabs, with the film still strained.", "shortest_distance_across_A": "The shortest distance between an atom of the substrate and one of the film.", "interface_dipole_eV": "How far joining raises the film's levels against the substrate's, from where a common vacuum level puts them."}, "search": ["the learned potential PET-MAD, with D3's dispersion, relaxed 32 placings, and has a work of separation of 3.23 J/m² for this one", "ZrO₂ ends, before relaxing and in one cell of its face, in O, O at 0.5 Å, Zr at 1.1 Å, Zr at 1.4 Å (the cut goes through a plane of O₂, and leaves it partly filled, with O)", "ZrGeO₄ ends, before relaxing and in one cell of its face, in O₂, ZrGe at 0.9 Å, O₂ at 1.7 Å, O₂ at 2.6 Å"], "other_endings": [], "bonding": "shortest distance across 2.12 Å (Zr–O, the film's atom first); contacts within 1.17 times their covalent radii and 0.7 Å of both atoms' shortest: Zr–O 7.8 per nm² at 2.12–2.15 Å, O–Zr 15.5 per nm² at 2.34–2.73 Å", "structure": {"cell_A": [[5.064, 0.0, 0.0], [0.0, 5.085, 0.0], [0.0, 0.0, 50.4]], "symbols": "O O Zr Zr O O O O Zr Zr O O O O Zr Zr O O O O Zr Zr O O O O Zr Zr O O O O Zr Zr O O O O Zr Zr O O O O Zr Ge O O O O Zr Ge O O O O Zr Ge O O O O Zr Ge O O O O Zr Ge O O O O Zr Ge O O O O Zr Ge O O", "substrate_atoms": 42, "positions_from_the_learned_potential_A": [[0.03, 3.84, 7.4], [2.51, 1.14, 7.59], [1.22, 2.55, 8.35], [3.83, 5.04, 8.51], [2.74, 3.48, 9.21], [0.1, 1.27, 9.47], [0.11, 3.8, 10.0], [2.77, 0.86, 10.33], [3.85, 2.54, 10.95], [1.19, 5.06, 11.24], [2.21, 3.31, 11.83], [4.89, 1.26, 12.25], [4.88, 3.8, 12.57], [2.17, 0.71, 13.04], [1.18, 2.55, 13.58], [3.88, 0.01, 13.9], [2.89, 3.25, 14.44], [0.19, 1.27, 14.97], [0.19, 3.81, 15.15], [2.89, 0.71, 15.68], [3.88, 2.55, 16.22], [1.18, 0.01, 16.54], [2.17, 3.25, 17.08], [4.87, 1.27, 17.6], [4.87, 3.81, 17.79], [2.17, 0.71, 18.32], [1.18, 2.55, 18.85], [3.88, 0.01, 19.18], [2.89, 3.25, 19.71], [0.2, 1.26, 20.2], [0.19, 3.8, 20.46], [2.88, 0.74, 20.93], [3.89, 2.54, 21.51], [1.2, 5.08, 21.8], [2.28, 3.35, 22.46], [4.94, 1.26, 22.78], [4.94, 3.81, 23.15], [2.22, 0.84, 23.5], [1.23, 2.51, 24.26], [3.86, 0.02, 24.34], [2.77, 3.56, 25.16], [4.69, 1.61, 25.27], [2.42, 3.67, 42.99], [4.98, 1.53, 43.0], [1.17, 0.05, 42.09], [3.7, 2.6, 42.32], [4.61, 3.92, 41.44], [2.79, 1.27, 41.44], [0.33, 1.21, 40.4], [2.01, 3.98, 40.4], [3.7, 0.05, 39.63], [1.17, 2.59, 39.62], [2.54, 1.76, 38.8], [4.86, 3.43, 38.8], [4.87, 0.86, 37.91], [2.53, 4.32, 37.91], [3.7, 2.6, 37.06], [1.17, 0.05, 37.06], [1.98, 1.42, 36.22], [0.35, 3.77, 36.22], [2.89, 3.77, 35.36], [4.51, 1.42, 35.36], [1.17, 2.6, 34.51], [3.7, 0.05, 34.51], [5.06, 4.32, 33.66], [2.34, 0.86, 33.67], [2.33, 3.41, 32.8], [5.06, 1.78, 32.8], [1.17, 0.05, 31.96], [3.7, 2.6, 31.96], [4.51, 3.97, 31.11], [2.89, 1.23, 31.11], [0.34, 1.25, 30.26], [1.99, 3.97, 30.25], [3.7, 0.06, 29.42], [1.17, 2.6, 29.41], [2.52, 1.76, 28.58], [4.91, 3.44, 28.52], [4.88, 0.89, 27.75], [2.5, 4.28, 27.71], [3.68, 2.59, 26.87], [1.16, 0.07, 26.89], [2.13, 1.28, 26.03], [0.21, 4.04, 25.86]], "relaxed_positions_A": [[0.03, 3.84, 7.4], [2.51, 1.14, 7.59], [1.22, 2.55, 8.35], [3.83, 5.04, 8.51], [2.74, 3.48, 9.21], [0.1, 1.27, 9.47], [0.11, 3.8, 10.0], [2.77, 0.86, 10.33], [3.85, 2.54, 10.95], [1.19, 5.06, 11.24], [2.21, 3.31, 11.83], [4.89, 1.26, 12.25], [4.88, 3.8, 12.57], [2.17, 0.71, 13.04], [1.18, 2.55, 13.58], [3.88, 0.01, 13.9], [2.89, 3.25, 14.44], [0.19, 1.27, 14.97], [0.19, 3.81, 15.15], [2.89, 0.71, 15.68], [3.88, 2.55, 16.22], [1.18, 0.01, 16.54], [2.17, 3.25, 17.08], [4.87, 1.27, 17.6], [4.87, 3.81, 17.79], [2.17, 0.71, 18.32], [1.18, 2.55, 18.85], [3.88, 0.01, 19.18], [2.89, 3.25, 19.71], [0.2, 1.26, 20.2], [0.19, 3.8, 20.46], [2.88, 0.74, 20.93], [3.89, 2.54, 21.51], [1.2, 5.09, 21.79], [2.28, 3.36, 22.47], [4.93, 1.26, 22.78], [4.94, 3.81, 23.15], [2.22, 0.85, 23.51], [1.22, 2.52, 24.26], [3.85, 0.02, 24.33], [2.77, 3.57, 25.16], [4.68, 1.61, 25.28], [2.42, 3.67, 43.0], [4.97, 1.53, 43.0], [1.16, 0.05, 42.09], [3.7, 2.6, 42.33], [4.61, 3.93, 41.45], [2.79, 1.27, 41.44], [0.32, 1.21, 40.4], [2.01, 3.98, 40.4], [3.69, 0.05, 39.64], [1.16, 2.6, 39.63], [2.54, 1.76, 38.8], [4.85, 3.43, 38.8], [4.86, 0.87, 37.91], [2.53, 4.32, 37.91], [3.7, 2.6, 37.07], [1.16, 0.06, 37.07], [1.98, 1.42, 36.22], [0.35, 3.77, 36.22], [2.88, 3.77, 35.36], [4.51, 1.42, 35.36], [1.16, 2.6, 34.51], [3.7, 0.05, 34.52], [5.06, 4.32, 33.67], [2.33, 0.87, 33.67], [2.33, 3.41, 32.81], [5.06, 1.78, 32.81], [1.16, 0.05, 31.96], [3.7, 2.6, 31.96], [4.51, 3.97, 31.12], [2.88, 1.23, 31.12], [0.34, 1.25, 30.27], [1.98, 3.96, 30.26], [3.7, 0.06, 29.41], [1.16, 2.6, 29.41], [2.51, 1.76, 28.58], [4.91, 3.45, 28.53], [4.88, 0.9, 27.75], [2.49, 4.28, 27.72], [3.67, 2.6, 26.86], [1.16, 0.07, 26.9], [2.13, 1.29, 26.03], [0.21, 4.05, 25.86]], "largest_force_eV_per_A": 0.053}, "notes_on_the_results": {"warnings": ["ZrO₂'s bare levels, and so the dipole, are those of its partly filled plane, and may be far from a real surface's. So may the line-up, where the crystals hardly bond.", "In the slab of ZrGeO₄, the elements' potentials have shifted from the bulk's by amounts that differ by 0.49 eV, and their mean places its edges."]}, "run_times": ["structure search with the learned potential PET-MAD and D3 (84 atoms): 129 s on 16 vCPUs (Intel Xeon).", "r²SCAN+rVV10 potentials and edges of a bulk crystal in our DFT code, 2 runs (12 atoms): 6 to 8 s each on 16 vCPUs (AMD EPYC, Intel Xeon).", "HSE06 band edges of a bulk crystal in our DFT code, 2 runs (12 atoms): 8 to 14 s each on 16 vCPUs (AMD EPYC).", "r²SCAN+rVV10 relaxation of a slab in our DFT code, 3 runs (42 to 84 atoms): 30 to 343 s each on 16 vCPUs (Intel Xeon).", "r²SCAN+rVV10 single point of a slab in our DFT code, 3 runs (42 to 84 atoms): 20 to 104 s each on 16 vCPUs (Intel Xeon)."]}